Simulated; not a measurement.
{"property": "nucleation of a metal on a surface: a small cluster, flat against heaped", "metal": "Ti", "atoms": 3, "substrate": "bare rutile TiO₂(110)", "series": ["Ti clusters on bare rutile TiO₂(110), by the number of atoms", "Clusters of 3 atoms on bare rutile TiO₂(110), by the metal", "Clusters of 3 Ti atoms, by the substrate"], "slab": "The slab was cut from the bulk crystal, with 3 trilayers, of which the lowest is held. Its back has split water, which stands in for the crystal below. Its cell has 126 atoms. Binding on this face swings with the number of layers. The slab's highest filled level lies in its lower half, about 0.3 eV inside the upper half's gap.", "method": "Plane-wave PAW DFT, with a dipole correction, a 2×2 k-mesh and 0.03 eV of Gaussian smearing, from which the energies are extrapolated to none. r²SCAN+rVV10 (cutoff 570 eV) chose the structures. PBEsol (510 eV) and rev-vdW-DF2 (510 eV) relaxed those again wherever they give a value, with no wider search. All are on r²SCAN+rVV10's lattice. In the DFT code each final energy had a search for lower electronic states with collinear spins, which doesn't try every magnetic order. There is no spin–orbit, zero-point or thermal term, and no vibrations were calculated. The free atom is in each method's lowest state, which needn't be the real atom's.", "search": "The learned potentials PET-MAD-S v1.6.0 and PET-OMat-S v1.0.0 (with D3) and a third one relaxed 370 random, grown and altered starts, and any that split or came within 4.3 Å of its periodic image was dropped. r²SCAN+rVV10 at 450 eV on a 1×1 k-mesh shifted off Γ began to relax 14 of their low structures, and went on with 6, of which 3 had the full settings. A potential also chose some of the relaxations' steps, but every structure here ends on DFT's own forces (at most 0.06 eV/Å, or 0.08 in the other relaxed methods).", "definitions": "A cluster is heaped if an atom sits on top of others, or stands over 1.2 Å above one and clearly further from the slab, so an upright one counts. Any other is called flat, and can be tilted, puckered or even three-dimensional. Either may be a saddle. One under which a bond of the slab has parted counts apart, as reacted. Reactions, alloying and defects weren't searched for. But for their difference, the energies are of the lower of flat and heaped, and a positive binding is a gain.", "known_errors": "This method missed our own marks against measurements. In r²SCAN+rVV10, dimers' binding on metals had a median error of 47% (0.09 eV; always guessing the measured median gives 34%), too strong in 6 of 14, with the right sign in 10 of 11 changes over 0.1 eV. Lone atoms' binding, nearly all on metals, had a median error of 26% (0.53 eV; always guessing the measured median gives 15%), too strong in 21 of 26, with the right sign in 48 of 62 changes over 0.1 eV. Whether the flat cluster of six is the lower gave the observed wetting in 50 of 59 pairs, and wrongly said 'wets' in 9 and 'does not wet' in 0, while guessing that metals alone are wetted gets 50. No nitride, silica or passivated face was among these. A search of twice the effort from another seed, on 25 random pairs of this sort, ended over 0.1 eV lower for 8 of 129 structures and as much higher for 1 (by at most 1.2 eV, or 11% of that one's binding against free atoms). It found 6 forms that the first hadn't, and missed 3. With a denser mesh (and a metal one layer thicker) or a wider sheet, the binding per atom of 12 clusters of four against free atoms moved by at most 0.09 eV (2%). Heaped less flat moved by at most 0.11 eV (10% of its mean size), but for one case whose new search missed the lowest heap, by 2.0 eV.", "doubts": ["Some of these results are doubtful; see the notes after them."], "energies_eV": {"heaped less flat, for the whole cluster (positive if flat is lower)": {"r²SCAN+rVV10": 1.93}, "binding per atom, against lone adatoms": {"r²SCAN+rVV10": -0.36}, "binding of the last atom, against a lone adatom": {"r²SCAN+rVV10": -0.65}, "energy per atom over the bulk metal": {"r²SCAN+rVV10": 0.0}, "binding per atom, against free atoms": {"r²SCAN+rVV10": 4.88}}, "changes_of_form": ["In PBEsol the flat cluster reacted with the surface.", "In rev-vdW-DF2 the flat cluster reacted with the surface.", "Of the flat structures that r²SCAN+rVV10 followed, 3 reacted with the surface. So the one that is given may be barely stable, or a saddle."], "reacted_over_the_lowest_intact_in_r²SCAN+rVV10_eV": -1.5, "structures_in_r²SCAN+rVV10": {"surface_cell_ang": [[10.97, 0.0], [3.31, 10.46]], "flat": {"shape": "planar", "raised_atoms": 0, "distances_between_neighbours_ang": [2.93, 3.23], "each_atom's_nearest_in_the_slab_ang": ["O 1.93, O 1.94, O 1.97", "O 1.95, O 2.06, O 2.06", "O 1.79, O 1.92, O 1.95"], "heights_over_the_clean_slab's_highest_atom_but_H_ang": [0.57, 0.63, 0.66], "largest_move_of_a_slab_atom_but_H_ang": 0.52, "bader_charge_e": 3.91, "atoms'_Hirshfeld_moments_muB": [0.9, -1.2, -0.8], "moment_of_the_cell_muB": 0.6, "work_function_eV": 3.38, "binding_within_the_cluster_lifted_off_and_frozen_eV": 2.12, "binding_of_that_frozen_cluster_to_the_slab_eV": 12.52, "distance_to_its_periodic_image_ang": 6.6, "atoms_from_its_middle_ang": ["Ti 0.65 -2.42 -0.05", "Ti -1.32 0.14 0.01", "Ti 0.67 2.28 0.04"], "nearest_slab_atoms_ang": ["O -1.09 2.16 -0.29", "O 1.21 4.04 -0.53", "O 0.25 -4.25 -0.51", "O 2.52 -2.62 -0.57", "O -1.12 0.01 -1.93", "O 1.32 1.83 -1.74", "O 0.40 -2.11 -1.98", "O -3.26 0.57 -0.57", "Ti 0.13 3.51 -2.18", "Ti 1.65 -3.70 -2.12", "Ti -2.44 1.60 -2.02", "Ti -1.61 -1.98 -1.92", "Ti 0.87 -0.14 -1.86"]}, "heaped": {"shape": "planar", "raised_atoms": 1, "distances_between_neighbours_ang": [2.62, 2.75], "each_atom's_nearest_in_the_slab_ang": ["O 3.79", "O 1.86, O 1.88, O 1.92", "O 1.83, O 1.85, O 1.93"], "heights_over_the_clean_slab's_highest_atom_but_H_ang": [2.39, 0.59, 0.61], "largest_move_of_a_slab_atom_but_H_ang": 0.55, "bader_charge_e": 2.82, "atoms'_Hirshfeld_moments_muB": [2.2, 0.4, -0.3], "moment_of_the_cell_muB": 2.1, "work_function_eV": 3.22, "binding_within_the_cluster_lifted_off_and_frozen_eV": 2.75, "binding_of_that_frozen_cluster_to_the_slab_eV": 9.95, "distance_to_its_periodic_image_ang": 9.0, "atoms_from_its_middle_ang": ["Ti 0.14 0.18 1.19", "Ti -1.23 1.50 -0.60", "Ti 1.09 -1.68 -0.59"], "nearest_slab_atoms_ang": ["O 2.84 -1.79 -1.14", "O 0.62 -3.39 -1.12", "O -0.76 3.23 -1.10", "O -3.05 1.53 -1.08", "O -0.84 0.92 -2.39", "O 0.68 -1.16 -2.40", "Ti -2.08 2.62 -2.70", "Ti 1.94 -2.87 -2.78", "Ti 1.21 0.82 -2.56", "Ti -1.35 -1.05 -2.58"]}, "reacted": {"shape": "planar", "distances_between_neighbours_ang": [2.9, 3.0], "each_atom's_nearest_in_the_slab_ang": ["O 1.79, O 1.94, O 1.94", "O 1.87, O 1.99, O 2.05, O 2.06", "O 1.80, O 1.92, O 1.95, O 2.00"], "heights_over_the_clean_slab's_highest_atom_but_H_ang": [0.53, 0.77, 0.46], "slab_bonds_parted": {"O–Ti": 5}, "largest_move_of_a_slab_atom_but_H_ang": 3.23, "bader_charge_e": 4.97, "atoms'_Hirshfeld_moments_muB": [-0.2, 0.7, 0.0], "moment_of_the_cell_muB": 5.5, "work_function_eV": 3.66, "distance_to_its_periodic_image_ang": 5.7, "atoms_from_its_middle_ang": ["Ti 0.98 2.51 -0.05", "Ti -0.85 0.14 0.18", "Ti -0.13 -2.65 -0.13"], "nearest_slab_atoms_ang": ["O -0.78 2.18 -0.05", "O -0.53 -1.43 1.14", "O 1.17 -1.92 -1.35", "O 1.73 4.23 -0.50", "O 1.81 1.96 -1.71", "O 0.87 -4.29 -0.49", "O -0.60 0.15 -1.80", "O -1.47 -3.47 -1.35", "O -2.75 0.63 -0.44", "Ti 0.62 3.65 -2.24", "Ti -1.42 -1.56 -2.09", "Ti -1.93 1.83 -1.85", "Ti 2.02 -3.65 -2.00", "Ti 1.43 -0.03 -1.81", "Ti -0.36 -5.31 -1.59", "O -0.61 4.99 -1.60"]}}, "lone_adatom": {"binding_against_the_free_atom_eV": {"r²SCAN+rVV10": 5.24, "PBEsol": 6.17, "rev-vdW-DF2": 5.77}, "in_r²SCAN+rVV10": {"each_atom's_nearest_in_the_slab_ang": ["O 1.78, O 1.78, O 1.84"], "heights_over_the_clean_slab's_highest_atom_but_H_ang": [0.7], "largest_move_of_a_slab_atom_but_H_ang": 0.55, "bader_charge_e": 1.77, "atoms'_Hirshfeld_moments_muB": [0.8], "moment_of_the_cell_muB": 2.9, "work_function_eV": 4.08}}, "free_atom's_unpaired_electrons": {"r²SCAN+rVV10": 4.0, "PBEsol": 4.0, "rev-vdW-DF2": 3.5, "HSE06+D3(BJ)": 2.0}, "bulk_metal_cohesive_energy_eV": {"r²SCAN+rVV10": 4.88, "PBEsol": 5.82, "rev-vdW-DF2": 5.38}, "clean_slab_in_r²SCAN+rVV10": {"band_edges_from_the_vacuum_on_a_2x2_mesh_through_Gamma_eV": [-7.53, -5.3]}, "other_runs": "Those of the lone adatom, the clean slab and the other references are in this pair's record of two atoms, and each smaller cluster's in its own.", "notes_on_the_results": {"doubts": ["The lone adatom is only metastable. A separate search found one that stretches or opens a bond of the surface, and is more strongly bound by 0.87 eV in r²SCAN+rVV10 (14% of its binding).", "With 2 and 3 Ti a reacted structure lies lower in r²SCAN+rVV10, so the intact ones that the energies use are only metastable.", "The program questioned the state or energy of the lone adatom in HSE06+D3(BJ) (excitonic_instability) and the flat cluster of 2 in HSE06+D3(BJ) (excitonic_instability)."]}, "run_times": ["relaxations with a learned potential, and not DFT, 4 runs (129 atoms): 1 to 27 s each on one shared H100.", "search for a cluster's structures on the learned potential PET-MAD-S v1.6.0 (129 atoms): 1,488 s on 8 vCPUs (AMD EPYC).", "search for a cluster's structures on the learned potential PET-OMat-S v1.0.0 (129 atoms): 836 s on 8 vCPUs (Intel Xeon).", "r²SCAN+rVV10 points of a first look at a cluster, in the DFT code, 7 runs (129 atoms): 237 to 540 s each on 8 vCPUs (AMD EPYC, AMD EPYC 9755, Intel Xeon).", "r²SCAN+rVV10 points of a first look at a cluster (first steps chosen on PET-MAD-S v1.6.0, corrected to them), in the DFT code, 4 runs (129 atoms): 246 to 581 s each on 8 vCPUs (AMD EPYC, Intel Xeon).", "r²SCAN+rVV10 points of a first look at a cluster (first steps chosen on PET-OMat-S v1.0.0, corrected to them), in the DFT code, 3 runs (129 atoms): 295 to 455 s each on 8 vCPUs (AMD EPYC, AMD EPYC 9755, Intel Xeon).", "r²SCAN+rVV10 points that relax a cluster (first steps chosen on PET-OMat-S v1.0.0, corrected to them), in the DFT code, 3 runs (129 atoms): 585 to 1,067 s each on 8 vCPUs (AMD EPYC, Intel Xeon).", "r²SCAN+rVV10 points that relax a cluster (first steps chosen on PET-MAD-S v1.6.0, corrected to them), in the DFT code (129 atoms): 2,150 s on 8 vCPUs (Intel Xeon).", "r²SCAN+rVV10 points that relax a cluster, in the DFT code, 2 runs (129 atoms): 1,419 to 2,328 s each on 8 vCPUs (AMD EPYC, Intel Xeon).", "r²SCAN+rVV10 points that relax a cluster, with the search for lower states, in the DFT code, 2 runs (129 atoms): 3,942 to 6,650 s each on 16 vCPUs (Intel Xeon).", "r²SCAN+rVV10 points that relax a cluster, with the search for lower states (first steps chosen on PET-OMat-S v1.0.0, corrected to them), in the DFT code (129 atoms): 862 s on 16 vCPUs (AMD EPYC).", "PBEsol points that relax a cluster, with the search for lower states, in the DFT code, 3 runs (129 atoms): 463 to 3,169 s each on 16 vCPUs (AMD EPYC, Intel Xeon).", "rev-vdW-DF2 points that relax a cluster, with the search for lower states, in the DFT code, 3 runs (129 atoms): 1,954 to 3,539 s each on 16 vCPUs (Intel Xeon).", "r²SCAN+rVV10 single points of a cluster lifted off its slab, with the search for lower states, in the DFT code, 2 runs (3 atoms): 541 to 940 s each on 8 vCPUs (AMD EPYC, AMD EPYC 9755)."]}